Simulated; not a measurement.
{"reaction": "NbF5 + Al(C2H5)3 → Nb(C2H5)F4 + Al(C2H5)2F", "what": "Exchange of ligands in the gas: F on Nb changes places with C2H5 on the Al of Al(C2H5)3.", "about": "One reaction of two uncharged molecules in the gas. The first is a precursor for atomic layer or chemical vapour deposition, a fragment of one or the product of its earlier exchanges, and the other a co-reactant, etchant, by-product or radical that it may meet. Such reactions run where doses overlap, and are only analogues of those on a surface. The reaction was listed by rule, so the same pair may react faster in another way, and its molecules may never have been made. Each is taken as a monomer, though some, such as BH3 and many of Al's, dimerise. Formulas show which atoms are joined, and no multiple bonds.", "method": {"program": "PySCF 2.15.1, in Gaussian basis sets with density fitting. Elements beyond Kr have scalar-relativistic core potentials, and lighter ones no relativity.", "search": "The learned potential OrbMol-v2 searched each molecule's shapes, conformers and spins. It sought the path from random guesses with the bonds half made, and by drawing the free molecules together, and followed each saddle down on both sides. Isomers of one complex are taken to interconvert freely.", "structures": "The lowest few forms of each molecule and the lowest path's saddles were relaxed in ωB97X-D3(BJ), in def2-TZVP with def2-SVP on C and H. So were that path's intermediates, and the reactants' complex and the deepest one where the potential binds them by over 34 kJ/mol, in one whole spin. That functional also gave the harmonic vibrations (by finite differences), the dipoles, the Mayer bond orders and the Hirshfeld charges, whose free atoms are spherical, spin-restricted Hartree–Fock ones.", "energies": "Single points on those structures in def2-TZVPD, with no counterpoise correction. ωB97M-V is the main method, and each molecule has the spin that is lowest in it. Open shells are unrestricted, and so is a singlet saddle, pair's complex or molecule with a partly filled d shell, where ωB97X-D3(BJ) finds that lower. Those states were tested for stability only in that functional, from which the others start. The d⁰ molecules of Cr, Ru and Os were tested too, unless a doubt says otherwise, but are taken as open shells only where all four functionals prefer that by 8 kJ/mol or more, since exact exchange favours it. Other singlet molecules are restricted and untested. r²SCAN has no exact exchange, and usually puts barriers too low. Spin–orbit coupling is left out, but for the levels of free O, OH and halogen atoms, which are from separate first-order PBE0 runs in our DFT code.", "CCSD(T)": "On restricted Hartree–Fock orbitals with a frozen core, in def2-TZVPP, plus MP2's change on going to def2-QZVPP. It isn't extrapolated to a complete basis. Transition metals' outer s and p shells, and the d shells of Ga to Br and In to I, are correlated in these valence bases with no counterpoise correction, which overbinds their saddles and complexes (by up to 26 kJ/mol, or 39%, in a few tests in MP2).", "thermal_terms": "Ideal gases at 1 bar, of rigid rotors with unscaled harmonic vibrations, each in one conformer. The entropy of modes under about 100 cm⁻¹ is damped by Grimme's formula. All the methods share these terms.", "rates": "Transition-state theory from the free reactants over each saddle, with Eckart's tunnelling. That is in series with their meeting, as hard spheres 5 Å across, and with the products' parting, by detailed balance with such a meeting (or for a single product, with its falling apart at kT/h). They're forward rates, in the limit of high pressure, with any complex in a steady state. An error of 10 kJ/mol changes one eightfold at 300 °C. The shared entropies' error can be tenfold too, and isn't in the spread."}, "known_errors": ["Against measurements on small molecules, ωB97M-V missed three of our five marks. Its reaction enthalpies are off by 7 kJ/mol on average (8%) in 27 cases with no transition metal, which passed, and by 20 (24%) in 14 with one, which missed. Its 16 rates of abstraction are off threefold on average, which passed. Its 12 other rates are off twentyfold, and their changes between like cases by 106%, which missed. The worst are its only two of transition metals: Ti(NMe2)4 with NH3 is ten million times too slow, for no known reason, and Fe(CO)4 with H2, which changes spin, 20,000 times too fast. Its 20 activation energies are off by 7 kJ/mol (42%), which missed. In that order CCSD(T), which lacks that Ti case, is off by 6%, 16%, elevenfold, eightfold and 21%. Four more cases have no calculated rate. Nearly all the rates are of silanes and germanes, and none is of Mo, W, Ru, Rh or Ir, nor of an exchange between centres, a silylation, an addition to an oxo or a transfer of O.", "In 47 random cases with a rate, most of them small, a separate search from other random starts gave one over ten times higher in 1 (2%), by 300,000 times, and over ten times lower in 2.", "DFT refines only the potential's lowest saddle for a stage, unless that fails. "], "molecules": {"NbF5": {"spin": "singlet", "reacting_bonds": ["Nb–F 1.87 Å, order 0.93"], "charges_e": ["Nb +1.16"], "dipole_D": 0.01, "symmetry_number": 6}, "Al(C2H5)3": {"spin": "singlet", "reacting_bonds": ["Al–C 1.96 Å, order 1.03"], "charges_e": ["Al +0.57"], "dipole_D": 0.0, "symmetry_number": 3}, "Nb(C2H5)F4": {"spin": "singlet", "reacting_bonds": ["Nb–C 2.12 Å, order 1.07"], "charges_e": ["Nb +1.04"], "dipole_D": 2.14, "symmetry_number": 1}, "Al(C2H5)2F": {"spin": "singlet", "reacting_bonds": ["Al–F 1.67 Å, order 1.06"], "charges_e": ["Al +0.63"], "dipole_D": 1.93, "symmetry_number": 1}}, "reaction_enthalpy_at_298_K_kJ_mol": {"ωB97M-V": -53.5, "PW6B95-D3(BJ)": -57.5, "PBE0-D3(BJ)": -51.8, "r²SCAN-D4": -48.2, "CCSD(T)": -62.0, "range": "13.8 kJ/mol, 25% of their mean size", "signs": "agree"}, "of_which_zero_point_kJ_mol": 2.2, "reaction_entropy_at_298_K_J_mol_K": 21.3, "ωB97M-V_reaction_free_energy_at_1_bar_kJ_mol": {"100 °C": -61.6, "200 °C": -63.9, "300 °C": -66.3, "400 °C": -68.7}, "paths": [{"whole_spin": "singlet", "tries": 100, "path": "The lowest found. A lower one may exist.", "stages": [{"no_saddle_in_DFT": "On the potential the free reactants can fall together into the products' complex with no barrier. ωB97X-D3(BJ) single points at 23 places on that approach, from +5 to -169 kJ/mol over those molecules in their lowest spins, rise by 5 kJ/mol, so there may be a barrier of up to about that, but a search from their top found no saddle of this reaction."}], "lowest_complexes_found": [{"what": "the products' complex", "enthalpy_over_the_free_reactants_at_298_K_kJ_mol": {"ωB97M-V": -180.8, "PW6B95-D3(BJ)": -183.4, "PBE0-D3(BJ)": -167.2, "r²SCAN-D4": -174.2, "range": "16.2 kJ/mol, 9% of their mean size", "signs": "agree"}, "entropy_at_298_K_J_mol_K": -179.6, "parting": ["Nb–F 2.14 Å, order 0.36", "Al–C 4.36 Å, order 0.00"], "forming": ["Nb–C 2.11 Å, order 1.14", "Al–F 1.81 Å, order 0.56"], "other_bonds_between_the_two": ["F–Al 1.84 Å, order 0.53"], "charge_on_the_first_reactants_atoms_e": -0.08}, {"what": "the reactants' complex", "enthalpy_over_the_free_reactants_at_298_K_kJ_mol": {"ωB97M-V": -41.8, "PW6B95-D3(BJ)": -43.5, "PBE0-D3(BJ)": -36.1, "r²SCAN-D4": -43.1, "range": "7.4 kJ/mol, 18% of their mean size", "signs": "agree"}, "entropy_at_298_K_J_mol_K": -177.6, "parting": ["Nb–F 1.94 Å, order 0.64", "Al–C 1.99 Å, order 0.95"], "forming": ["Nb–C 3.69 Å, order 0.00", "Al–F 2.04 Å, order 0.24"], "other_bonds_between_the_two": ["Nb–C 3.05 Å, order 0.20", "Nb–H 2.26 Å, order 0.15"], "charge_on_the_first_reactants_atoms_e": 0.14}]}], "rates": {"no_saddle": "The methods enter only by the reaction's free energy, so their agreement says nothing of the rate's error.", "°C": [100, 200, 300, 400], "log10_rate_constant_cm3_per_molecule_and_s": {"hard spheres": [-9.6, -9.5, -9.5, -9.5]}, "ωB97M-V_log10_chance_per_collision": [0.0, 0.0, 0.0, 0.0], "ωB97M-V_limited_at_300_°C_by": "the reactants' meeting, so this is only a ceiling, and the need to line up can make the real rate far lower"}, "doubts": ["Some of these results are doubtful; see the notes after them."], "notes_on_the_results": {"doubts": ["A stage of the singlet path has no saddle in DFT, and its rate takes that stage to be no bottleneck."]}, "run_times": ["search over shapes, conformers and spins, with the learned potential OrbMol-v2, 4 runs (6 to 22 atoms): 25 to 98 s each on 4 vCPUs (AMD EPYC, Intel Xeon).", "ωB97X-D3(BJ) relaxations and vibrations, and single points in four functionals, in PySCF, 4 runs (6 to 22 atoms): 133 to 856 s each on 8 vCPUs (AMD EPYC, Intel Xeon).", "search for a reaction's path, with the learned potential OrbMol-v2 (28 atoms): 524 s on 16 vCPUs (Intel Xeon).", "ωB97X-D3(BJ) single points along a path, and a saddle search from its top, in PySCF (28 atoms): 13,255 s on 16 vCPUs (Intel Xeon).", "ωB97X-D3(BJ) relaxation of a complex, its vibrations, and single points in four functionals, in PySCF, 2 runs (28 atoms): 3,461 to 4,267 s each on 16 vCPUs (AMD EPYC, Intel Xeon).", "CCSD(T) in a triple-zeta basis, and MP2 in that and a quadruple-zeta one, in PySCF (6 atoms): 463 s on 8 vCPUs (AMD EPYC).", "CCSD(T) in a triple-zeta basis, and MP2 in that and a quadruple-zeta one, in PySCF (22 atoms): 1,993 s on 32 vCPUs (AMD EPYC).", "CCSD(T) in a triple-zeta basis, and MP2 in that and a quadruple-zeta one, in PySCF, 2 runs (12 to 16 atoms): 998 to 1,480 s each on 16 vCPUs (AMD EPYC, Intel Xeon)."]}